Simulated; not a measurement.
{"series": "Paramagnetic pairs with an interstitial H in 4H-SiC, at the charge +1", "what_changes": "its partner (a small v is a vacancy)", "about": "These values are gathered from the members' own records, and the series may have further members that aren't given here. A pair of members is compared in the methods that have both. The methods disagree on it if two put it in opposite orders, each by more than any stated margin, and it's otherwise too close to tell if one is within that margin. Signs are counted likewise. A percentage is null where the mean size is within the margin. Agreement between methods doesn't show that they're right.", "quantities": [{"quantity": "the principal hyperfine coupling of ¹³C, for the shell and along the axis where it's largest in HSE06, in MHz", "methods_and_checks": ["These are calculated by DFT in VASP, in HSE06, a dielectric-dependent PBE0, r²SCAN and PBEsol, all at HSE06's static structure, with no spin–orbit coupling. Even in the hybrids, a small isotropic part can be off by tens of per cent or more for that reason, as each record's tests on radicals show. Each cell has one k-point. For the same spin density a coupling goes as 1/S. Against measured couplings, HSE06's median error in size was 7% for nuclei other than transition-metal guests' own, which passed our check, and 39% for those, which missed it: d³ and d⁵ ions were too small, and the d⁷ and d⁸ ions of Co, Ni and Cu too large."], "members": [{"member": "As_Si, S = 1/2", "note": "on the quasi-cubic site of Si; never the lowest charge", "HSE06": 179.0, "DD-PBE0": 175.0, "r²SCAN": 187.0, "PBEsol": 164.0}, {"member": "Cl_C, S = 1/2", "note": "on the quasi-cubic site of C", "HSE06": 46.2, "DD-PBE0": 47.6, "r²SCAN": 46.4, "PBEsol": 50.3}, {"member": "Mg_Si, S = 1", "note": "on the quasi-cubic site of Si. In PBEsol this coupling differs between the one k-point and a mesh by 13% of the larger.", "HSE06": 59.7, "DD-PBE0": 52.3, "r²SCAN": 63.9, "PBEsol": 36.6}, {"member": "N_C, S = 1/2", "note": "on the quasi-cubic site of C; never the lowest charge", "HSE06": 37.6, "DD-PBE0": 36.0, "r²SCAN": 42.7, "PBEsol": 32.6}, {"member": "N_i, S = 1/2", "HSE06": -32.8, "DD-PBE0": -31.2, "PBEsol": -24.3}, {"member": "P_C, S = 1/2", "note": "on the hexagonal site of C; never the lowest charge", "HSE06": 34.6, "DD-PBE0": 34.5, "r²SCAN": 36.7, "PBEsol": 35.1}, {"member": "P_Si, S = 1/2", "note": "on the hexagonal site of Si; never the lowest charge", "HSE06": 38.8, "DD-PBE0": 36.9, "r²SCAN": 40.7, "PBEsol": 33.4}, {"member": "V_Si, S = 1/2", "note": "on the quasi-cubic site of Si", "HSE06": -18.7, "DD-PBE0": -15.5, "r²SCAN": -17.8, "PBEsol": -12.8}]}, {"quantity": "the principal hyperfine coupling of ²⁹Si, for the shell and along the axis where it's largest in HSE06, in MHz", "methods_and_checks": ["These are calculated by DFT in VASP, in HSE06, a dielectric-dependent PBE0, r²SCAN and PBEsol, all at HSE06's static structure, with no spin–orbit coupling. Even in the hybrids, a small isotropic part can be off by tens of per cent or more for that reason, as each record's tests on radicals show. Each cell has one k-point. For the same spin density a coupling goes as 1/S. Against measured couplings, HSE06's median error in size was 7% for nuclei other than transition-metal guests' own, which passed our check, and 39% for those, which missed it: d³ and d⁵ ions were too small, and the d⁷ and d⁸ ions of Co, Ni and Cu too large."], "members": [{"member": "As_Si, S = 1/2", "note": "on the quasi-cubic site of Si; never the lowest charge", "HSE06": -49.3, "DD-PBE0": -48.9, "r²SCAN": -50.3, "PBEsol": -47.5}, {"member": "Cl_C, S = 1/2", "note": "on the quasi-cubic site of C", "HSE06": -234.0, "DD-PBE0": -218.0, "r²SCAN": -259.0, "PBEsol": -184.0}, {"member": "Mg_Si, S = 1", "note": "on the quasi-cubic site of Si", "HSE06": 13.9, "DD-PBE0": 12.3, "r²SCAN": 12.9, "PBEsol": 8.49}, {"member": "N_C, S = 1/2", "note": "on the quasi-cubic site of C; never the lowest charge", "HSE06": -44.5, "DD-PBE0": -46.4, "r²SCAN": -45.7, "PBEsol": -50.4}, {"member": "N_i, S = 1/2", "HSE06": -70.4, "DD-PBE0": -67.4, "r²SCAN": -72.3, "PBEsol": -62.8}, {"member": "P_C, S = 1/2", "note": "on the hexagonal site of C; never the lowest charge", "HSE06": -110.0, "DD-PBE0": -107.0, "r²SCAN": -116.0, "PBEsol": -103.0}, {"member": "P_Si, S = 1/2", "note": "on the hexagonal site of Si; never the lowest charge", "HSE06": -45.1, "DD-PBE0": -45.1, "r²SCAN": -44.7, "PBEsol": -45.4}, {"member": "V_Si, S = 1/2", "note": "on the quasi-cubic site of Si", "HSE06": -37.8, "DD-PBE0": -39.8, "r²SCAN": -37.4, "PBEsol": -45.1}], "agreement": {"margin": 1.0, "all methods": {"on_each_member's_sign": {"agree": 8, "disagree": 0}, "on_each_pair's_order": {"agree": 25, "disagree": 1, "too_close_to_tell": 2}}, "DD-PBE0 against HSE06": {"on_each_member's_sign": {"agree": 8, "disagree": 0}, "on_each_pair's_order": {"agree": 27, "disagree": 0, "too_close_to_tell": 1}, "mean_difference": 2.11, "mean_absolute_difference_as_percent_of_the_mean_size": 4.6, "mean_absolute_difference_in_changes_between_members_as_percent_of_their_mean_size": 7.6}, "r²SCAN against HSE06": {"on_each_member's_sign": {"agree": 8, "disagree": 0}, "on_each_pair's_order": {"agree": 27, "disagree": 0, "too_close_to_tell": 1}, "mean_difference": -4.41, "mean_absolute_difference_as_percent_of_the_mean_size": 6.1, "mean_absolute_difference_in_changes_between_members_as_percent_of_their_mean_size": 9.8}, "PBEsol against HSE06": {"on_each_member's_sign": {"agree": 8, "disagree": 0}, "on_each_pair's_order": {"agree": 25, "disagree": 1, "too_close_to_tell": 2}, "mean_difference": 5.94, "mean_absolute_difference_as_percent_of_the_mean_size": 14.1, "mean_absolute_difference_in_changes_between_members_as_percent_of_their_mean_size": 23.3}}}]}